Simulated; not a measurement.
{"formula": "ZrRu3Ga2", "space_group": "P-3m1", "property": "plasma frequency and Fermi velocity", "method": {"name": "r²SCAN", "program": "The DFT code and BoltzTraP2 26.3.1", "known_error": "In our tests on 28 metals, its plasma frequencies missed the measured ones by 13% in the median and were mostly too high, most of all in the magnets Fe and FeSn, at 1.7 and 2.6 times the measured."}, "notes": ["BoltzTraP2 interpolated the bands from 238 irreducible k-points. The sums over the Fermi surface are at 300 K, without spin–orbit coupling. The plasma frequency is Drude's, unscreened. All electrons are taken to have one mean free path λ, which isn't calculated. Correlations that make electrons heavier are left out."], "structure": {"cell": {"a": 4.395, "c": 5.274}, "sites": [["Zr", "1a", 0, 0, 0], ["Ru", "1b", 0, 0, 0.5], ["Ru", "2d", "1/3", "2/3", 0.1916], ["Ga", "2d", "1/3", "2/3", 0.6834]], "relaxed_in": "r²SCAN", "starting_structure": "a guess, made by putting other elements into another crystal's structure, and relaxing or resizing it with learned potentials"}, "values": {"plasma_frequency_eV": 4.26, "rms_fermi_velocity_1e5_m_per_s": 4.09, "resistivity_times_mean_free_path_1e-16_ohm_m2": 12.4, "lowest_plasma_frequency_eV": 3.72, "highest_plasma_frequency_eV": 4.5, "resistivity_times_mean_free_path_along_best_axis_1e-16_ohm_m2": 11.4, "resistivity_times_mean_free_path_along_worst_axis_1e-16_ohm_m2": 15.0}, "ground_state": {"method": "r²SCAN", "program": "dft", "energy_above_hull_meV_per_atom": 0, "magnetic_order": "none"}, "notes_on_the_results": {"notes": ["The plasma frequency is 4.50 eV in the ab plane and 3.72 along c, with a root mean square of 4.26. On their own k-mesh, these sums have 0.61 states per eV and atom at the Fermi level.", "The resistivity times λ is 11.4 × 10⁻¹⁶ Ω m² in the ab plane and 15.0 along c, with a harmonic mean of 12.4."]}, "run_times": {"this_property": ["r²SCAN single point with band energies, 3 runs (6 atoms, 486 k-points): from 11 s (bands at 101 k-points) to 18 s (bands at 320 k-points) on 4 vCPUs (AMD EPYC), summing to 43 s.", "BoltzTraP2, band interpolation and Boltzmann transport, 2 runs (6 atoms, 5 bands): 4 s (101 irreducible k-points) and 4 s (238 irreducible k-points) on 4 vCPUs (AMD EPYC).", "Together these used 3.4 vCPU-minutes."]}}